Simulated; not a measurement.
{"material": "Fm-3m LaSe(100) on Fm-3m ZrO₂(111)", "family": "metals on semiconductors and insulators", "design": {"substrate": "ZrO2 Fm-3m", "film": "LaSe", "fit": 1}, "method": "One abrupt interface between two stoichiometric slabs in vacuum, at 0 K, with the film strained to the substrate. Indices are on the axes of each space group's standard setting. Each crystal was relaxed beforehand in r²SCAN+rVV10 in VASP. The learned potential PET-MAD ranked its faces and endings, and with D3 chose the arrangement, and but for magnetic metals and some other magnets set the film's thinning and inner displacements and each slab's far face, which DFT holds as they are. r²SCAN+rVV10 in our DFT code (PAW, 480 eV, dipole correction) relaxed up to 6 Å on each side of the interface, and the same atoms of each slab alone, for up to three pairs of endings. The values are those of the pair with the highest work of separation less the cost of its two cuts, which is the potential's less what the bare slabs gain in DFT. Band edges are those of the unstrained bulk crystals in HSE06, plus any spin–orbit shift from r²SCAN in VASP, lined up by the atoms' potentials in each slab's middle, and followed to the interface along any field there.", "check_against_measurements": {"summary": "The barriers were compared with published measurements on 249 pairs, whatever face was measured and with a pair's two barriers related by its measured gap, and were 0.45 eV off for electrons and 0.53 for holes (root mean square), with the largest misses on wide gaps. Their differences between two substrates under one metal beat predicting none, though for electrons only narrowly without the gaps of over 5 eV, but those between two metals on one substrate didn't: they were 0.44 eV off against 0.38, though 70% of those measured at 0.2 eV or more had the right sign. The works were compared with those of 62 pairs, mostly from liquid drops on ceramics or glass and then raised by 28% (the median by which the solid metals' calculated surface energies exceed their liquids' measured surface tensions), and were 0.76 J/m² too high on average, most of all on nitrides, SiC and diamond, and their differences were worse than predicting none (1.04 against 0.54 J/m²). The dipole is unchecked. Where two metals' barriers were calculated to differ by 0.65 eV or more, the measured difference was typically a third of that, so a ranking of metals is the calculation's, and may not hold in real contacts. The 25 electron barriers that were calculated at 0.6 eV or less, with 1.5 eV or more for holes, were 0.5 eV too low on average. About a fifth of the library was added after this comparison: most of its magnets, ordered alloys and semimetals, every crystal of over 24 atoms, and those with Pr, Nd or a noble gas. Eleven electron barriers with those metals, seven of them Cr's, were then 0.77 eV off, or 0.43 without Cr on BN, which was 2.2 eV too low. Three more were stopped unfinished.", "properties": {"electron barrier": {"bar": "missed, with an error in a change of substrate of 0.63 eV, against a bar of 0.40 and 1.31 for predicting no change", "least_change_taken_as_resolved": "0.65 eV"}, "hole barrier": {"bar": "missed, with an error in a change of substrate of 0.80 eV, against a bar of 0.40 and 1.71 for predicting no change", "least_change_taken_as_resolved": "0.8 eV"}}, "failed": {"a barrier's change between two metals on one substrate": "an error of 0.44 eV, against a bar of 0.40 and 0.38 for predicting no change", "work of separation": "an error in a change of 1.04 J/m², against a bar of 0.45 and 0.54 for predicting no change"}}, "known_limit": "Against measurements of liquid metals on crystals with a gap, this method's works of separation did worse than predicting no change. They are those of ideal, clean faces, and can be many times the measured ones, above all on diamond, SiC and nitrides. Our DFT code often warns that a k-mesh, which is shifted off Γ, lacks the crystal's symmetry. For 107 bulk crystals with that warning, the HSE06 gaps were within 0.1 eV of VASP's. Its effect on the slabs is untested.", "warnings": ["Nothing tests how far the two crystals would react in time, or whether this interface could be grown. Other faces, endings or oxygen contents can give very different values."], "caution": "Some of these results are doubtful; see the notes after them.", "substrate": {"formula": "ZrO2", "space_group": "Fm-3m", "lattice_lengths_A": [5.081, 5.081, 5.081], "face": "(111)", "cells_in_the_ending": 1, "outer_planes_before_relaxing": "O, Zr at 0.7 Å, O at 1.5 Å, O at 2.9 Å", "on_the_relaxed_bare_face": "each element's outermost atom lies at a depth of 0.0 Å for O and 0.8 Å for Zr", "hse06_gap_eV": 5.0, "r2scan_rvv10_gap_without_spin_orbit_coupling_eV": 3.89, "spin_orbit_coupling_included": true, "bare_ionisation_energy_eV": 7.88, "bare_electron_affinity_eV": 2.88}, "film": {"formula": "LaSe", "space_group": "Fm-3m", "lattice_lengths_A": [6.083, 6.083, 6.083], "face": "(100)", "cells_in_the_ending": 1, "outer_planes_before_relaxing": "LaSe, LaSe at 3.0 Å", "on_the_relaxed_bare_face": "each element's outermost atom lies at a depth of 0.0 Å for Se and 0.3 Å for La", "note": "The lattice lengths are the unstrained crystal's, and the bare levels the strained film's.", "bare_work_function_eV": 2.28}, "fit": "3 cells of LaSe(100) on 5 of ZrO₂(111), with [001] along [1-21], in 55.9 Å² and 129 atoms; the film is strained by +2.3% and −1.6% in the plane and +0.1% along its normal", "values": {"electron_barrier_eV": 0.23, "hole_barrier_eV": 4.77, "work_of_separation_J_per_m2": 0.8, "shortest_distance_across_A": 2.36, "interface_dipole_eV": -0.83}, "standard_errors": {"electron_barrier_eV": 0.2, "hole_barrier_eV": 0.2, "interface_dipole_eV": 0.2}, "definitions": {"electron_barrier_eV": "The substrate's conduction edge less the Fermi level.", "hole_barrier_eV": "The Fermi level less the substrate's valence edge.", "work_of_separation_J_per_m2": "The energy to part the interface into two relaxed slabs, with the film still strained.", "shortest_distance_across_A": "The shortest distance between an atom of the substrate and one of the film.", "interface_dipole_eV": "How far joining raises the film's levels against the substrate's, from where a common vacuum level puts them.", "standard_errors": "Rough allowances for tied endings, a field in a slab, charge in r²SCAN's bands or a semimetal's gap on the k-mesh. They aren't statistical, and leave out the method's own error."}, "search": ["the learned potential PET-MAD, with D3's dispersion, relaxed 32 placings, and has a work of separation of 1.36 J/m² for this one", "ZrO₂ ends, before relaxing and in one cell of its face, in O, Zr at 0.7 Å, O at 1.5 Å, O at 2.9 Å", "LaSe ends, before relaxing and in one cell of its face, in LaSe, LaSe at 3.0 Å"], "other_endings": [], "bonding": "shortest distance across 2.36 Å (La–O, the film's atom first); contacts within 1.17 times their covalent radii and 0.7 Å of both atoms' shortest: La–O 7.2 per nm² at 2.36–3.07 Å", "structure": {"cell_A": [[0.0, 6.223, 0.0], [-8.982, -3.111, 0.0], [0.0, 0.0, 44.8]], "symbols": "O Zr O O Zr O O Zr O O Zr O O Zr O O Zr O O Zr O O Zr O O Zr O O Zr O O Zr O O Zr O O Zr O O Zr O O Zr O O Zr O O Zr O O Zr O O Zr O O Zr O O Zr O O Zr O O Zr O O Zr O O Zr O O Zr O O Zr O O Zr O O Zr O O Zr O O Zr O O Zr O O Zr O O Zr O O Zr O La Se La Se La Se La Se La Se La Se La Se La Se La Se La Se La Se La Se", "substrate_atoms": 105, "positions_from_the_learned_potential_A": [[-7.18, 2.07, 6.8], [-7.19, -0.01, 7.6], [-5.39, 1.04, 8.34], [-7.18, -0.0, 9.74], [-5.39, 1.03, 10.49], [-7.18, 2.07, 11.22], [-5.39, 1.04, 12.69], [-7.19, 2.07, 13.42], [-7.19, 0.0, 14.15], [-7.19, 2.07, 15.62], [-7.19, 0.0, 16.35], [-5.39, 1.04, 17.09], [-7.19, 0.0, 18.55], [-5.39, 1.04, 19.29], [-7.19, 2.07, 20.02], [-5.38, 1.08, 21.5], [-7.16, 2.08, 22.13], [-7.06, 0.08, 23.12], [-7.06, 2.06, 25.05], [-7.36, -0.05, 25.25], [-4.77, 1.28, 26.41], [-3.59, 2.07, 6.8], [-3.59, -0.01, 7.6], [-1.79, 1.04, 8.34], [-3.59, -0.0, 9.74], [-1.8, 1.03, 10.49], [-3.59, 2.07, 11.22], [-1.8, 1.04, 12.69], [-3.59, 2.07, 13.42], [-3.59, 0.0, 14.15], [-3.59, 2.07, 15.62], [-3.59, 0.0, 16.35], [-1.8, 1.04, 17.09], [-3.59, 0.0, 18.55], [-1.8, 1.04, 19.29], [-3.59, 2.07, 20.02], [-1.8, 0.97, 21.63], [-3.61, 2.06, 22.18], [-3.78, -0.04, 23.09], [-3.64, 2.14, 24.35], [-3.55, -0.0, 25.16], [-1.8, 1.03, 25.77], [-5.39, -1.04, 6.8], [-5.39, 3.1, 7.6], [-3.59, 4.15, 8.34], [-5.39, 3.11, 9.74], [-3.6, 4.15, 10.49], [-5.39, -1.04, 11.22], [-3.59, 4.15, 12.69], [-5.39, -1.04, 13.42], [-5.39, 3.11, 14.15], [-5.39, -1.04, 15.62], [-5.39, 3.11, 16.35], [-3.59, 4.15, 17.09], [-5.39, 3.11, 18.55], [-3.59, 4.15, 19.29], [-5.39, -1.04, 20.02], [-3.62, 4.14, 21.56], [-5.41, -1.03, 22.13], [-5.51, 3.2, 23.12], [-5.51, -1.05, 25.05], [-5.21, 3.06, 25.25], [-3.29, 4.15, 26.07], [-8.98, -1.04, 6.8], [-0.0, 6.21, 7.6], [-7.18, -2.08, 8.34], [-8.98, 3.11, 9.74], [-7.19, -2.08, 10.49], [-8.98, -1.04, 11.22], [-7.19, -2.07, 12.69], [0.0, 2.07, 13.42], [-0.0, 0.0, 14.15], [0.0, 2.07, 15.62], [-0.0, 0.0, 16.35], [-7.19, -2.07, 17.09], [-0.0, 0.0, 18.55], [-7.19, -2.07, 19.29], [0.0, 2.07, 20.02], [-7.2, -2.04, 21.5], [-8.96, -1.05, 22.18], [-8.79, 3.07, 23.1], [-8.94, -0.97, 24.35], [-0.04, -0.0, 25.17], [-7.8, -1.83, 26.41], [-1.79, 5.19, 6.8], [-1.8, 3.1, 7.6], [-8.98, 1.04, 8.34], [-1.8, 3.11, 9.74], [-0.0, 4.15, 10.49], [-1.8, 5.18, 11.22], [-0.0, 4.15, 12.69], [-1.8, 5.19, 13.42], [-1.8, 3.11, 14.15], [-1.8, 5.19, 15.62], [-1.8, 3.11, 16.35], [-0.0, 4.15, 17.09], [-1.8, 3.11, 18.55], [0.0, 4.15, 19.29], [-1.8, 5.19, 20.02], [-8.96, 1.03, 21.56], [-1.8, 5.14, 22.19], [-1.8, 3.08, 22.91], [-1.8, 5.2, 24.29], [-1.8, 3.1, 24.99], [-0.32, 4.16, 26.09], [-7.78, 1.19, 37.7], [-7.78, -1.92, 38.0], [-7.77, -1.92, 34.85], [-7.77, 1.19, 34.8], [-7.77, 1.18, 31.85], [-7.78, -1.93, 31.79], [-7.78, -1.92, 28.78], [-7.75, 1.17, 28.75], [-4.78, 4.31, 37.7], [-4.78, 1.19, 38.0], [-4.78, 1.19, 34.85], [-4.78, 4.3, 34.8], [-4.79, 4.3, 31.85], [-4.78, 1.19, 31.79], [-4.78, 1.19, 28.78], [-4.8, 4.28, 28.75], [-1.79, 1.19, 37.7], [-1.79, 4.31, 38.0], [-1.79, 4.3, 34.85], [-1.79, 1.19, 34.8], [-1.79, 1.19, 31.86], [-1.79, 4.3, 31.61], [-1.79, 4.32, 28.4], [-1.79, 1.21, 28.81]], "relaxed_positions_A": [[-7.18, 2.07, 6.8], [-7.19, -0.01, 7.6], [-5.39, 1.04, 8.34], [-7.18, -0.0, 9.74], [-5.39, 1.03, 10.49], [-7.18, 2.07, 11.22], [-5.39, 1.04, 12.69], [-7.19, 2.07, 13.42], [-7.19, 0.0, 14.15], [-7.19, 2.07, 15.62], [-7.19, 0.0, 16.35], [-5.39, 1.04, 17.09], [-7.19, 0.0, 18.55], [-5.39, 1.04, 19.29], [-7.19, 2.07, 20.02], [-5.37, 1.07, 21.47], [-7.17, 2.08, 22.19], [-7.1, 0.09, 23.06], [-7.06, 2.08, 24.89], [-7.37, -0.04, 25.24], [-4.82, 1.28, 26.36], [-3.59, 2.07, 6.8], [-3.59, -0.01, 7.6], [-1.79, 1.04, 8.34], [-3.59, -0.0, 9.74], [-1.8, 1.03, 10.49], [-3.59, 2.07, 11.22], [-1.8, 1.04, 12.69], [-3.59, 2.07, 13.42], [-3.59, 0.0, 14.15], [-3.59, 2.07, 15.62], [-3.59, 0.0, 16.35], [-1.8, 1.04, 17.09], [-3.59, 0.0, 18.55], [-1.8, 1.04, 19.29], [-3.59, 2.07, 20.02], [-1.8, 0.99, 21.57], [-3.61, 2.07, 22.2], [-3.72, -0.07, 23.04], [-3.66, 2.08, 24.31], [-3.56, -0.02, 25.19], [-1.79, 1.08, 25.75], [-5.39, -1.04, 6.8], [-5.39, 3.1, 7.6], [-3.59, 4.15, 8.34], [-5.39, 3.11, 9.74], [-3.6, 4.15, 10.49], [-5.39, -1.04, 11.22], [-3.59, 4.15, 12.69], [-5.39, -1.04, 13.42], [-5.39, 3.11, 14.15], [-5.39, -1.04, 15.62], [-5.39, 3.11, 16.35], [-3.59, 4.15, 17.09], [-5.39, 3.11, 18.55], [-3.59, 4.15, 19.29], [-5.39, -1.04, 20.02], [-3.61, 4.13, 21.51], [-5.41, -1.03, 22.19], [-5.48, 3.2, 23.06], [-5.51, -1.03, 24.89], [-5.2, 3.07, 25.24], [-3.36, 4.1, 25.96], [-8.98, -1.04, 6.8], [-0.0, 6.21, 7.6], [-7.18, -2.08, 8.34], [-8.98, 3.11, 9.74], [-7.19, -2.08, 10.49], [-8.98, -1.04, 11.22], [-7.19, -2.07, 12.69], [0.0, 2.07, 13.42], [0.0, 0.0, 14.15], [0.0, 2.07, 15.62], [0.0, 0.0, 16.35], [-7.19, -2.07, 17.09], [0.0, 0.0, 18.55], [-7.19, -2.07, 19.29], [0.0, 2.07, 20.02], [-7.2, -2.04, 21.47], [-8.96, -1.04, 22.2], [-8.85, 3.04, 23.04], [-8.91, -1.03, 24.31], [-0.03, -0.02, 25.19], [-7.75, -1.84, 26.35], [-1.79, 5.19, 6.8], [-1.8, 3.1, 7.6], [-8.98, 1.04, 8.34], [-1.8, 3.11, 9.74], [-0.0, 4.15, 10.49], [-1.8, 5.18, 11.22], [0.0, 4.15, 12.69], [-1.8, 5.19, 13.42], [-1.8, 3.11, 14.15], [-1.8, 5.19, 15.62], [-1.8, 3.11, 16.35], [0.0, 4.15, 17.09], [-1.8, 3.11, 18.55], [0.0, 4.15, 19.29], [-1.8, 5.19, 20.02], [-8.97, 1.02, 21.51], [-1.79, 5.16, 22.25], [-1.8, 3.09, 22.94], [-1.79, 5.22, 24.32], [-1.79, 3.06, 25.05], [-0.23, 4.1, 25.96], [-7.78, 1.24, 37.68], [-7.78, -1.87, 37.98], [-7.78, -1.87, 34.84], [-7.78, 1.24, 34.79], [-7.78, 1.24, 31.79], [-7.77, -1.87, 31.78], [-7.79, -1.88, 28.71], [-7.76, 1.24, 28.72], [-4.79, 4.35, 37.68], [-4.79, 1.24, 37.98], [-4.78, 1.24, 34.84], [-4.78, 4.35, 34.79], [-4.78, 4.36, 31.8], [-4.79, 1.25, 31.78], [-4.77, 1.23, 28.71], [-4.81, 4.35, 28.72], [-1.79, 1.24, 37.68], [-1.79, 4.35, 37.98], [-1.79, 4.35, 34.84], [-1.79, 1.24, 34.79], [-1.79, 1.22, 31.79], [-1.79, 4.33, 31.68], [-1.79, 4.41, 28.58], [-1.79, 1.31, 28.76]], "largest_force_eV_per_A": 0.061}, "notes_on_the_results": {"warnings": ["The Fermi level has reached r²SCAN's own conduction band, whose carriers hold it back, so the barriers are less sure. The edges are read just behind the relaxed atoms."]}, "run_times": ["structure search with the learned potential PET-MAD and D3 (129 atoms): 312 s on 16 vCPUs (AMD EPYC).", "r²SCAN+rVV10 potentials and edges of a bulk crystal in our DFT code (3 atoms): 3 s on 16 vCPUs (AMD EPYC).", "HSE06 band edges of a bulk crystal in our DFT code (3 atoms): 7 s on 16 vCPUs (Intel Xeon).", "r²SCAN+rVV10 relaxation of a slab in our DFT code, 3 runs (24 to 129 atoms): 44 to 1,217 s each on 16 vCPUs (AMD EPYC, Intel Xeon).", "r²SCAN+rVV10 single point of a slab in our DFT code, 3 runs (24 to 129 atoms): 60 to 622 s each on 16 vCPUs (AMD EPYC, Intel Xeon)."]}